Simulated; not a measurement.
{"formula": "Ba6Ir5O16", "space_group": "Cmce", "property": "phonon spectrum", "method": {"name": "harmonic phonons by finite displacements in r²SCAN", "program": "Our DFT code for the forces and phonopy 4.13 for the interpolation, with our own scripts for the force constants and sums", "known_error": "In our tests of r²SCAN, 11 of 136 crystals with a measured structure had an imaginary mode, and in 7 crystals whose lowest mode was at 20i to 73i cm⁻¹, VASP's lay within 9 cm⁻¹ of it."}, "notes": ["The force constants are from frozen waves at 6 distinct wavevectors, on a superlattice that is at least 11 Å across. The softest waves were calculated again with more k-points.", "The electrons are smeared by 0.15 eV, which weakens any anomaly that comes from the Fermi surface.", "The zone's boundary is listed only where a wave doubles the cell.", "The k-points can move a metal's low modes far: in our tests a denser mesh raised one by half in one metal, and made a large imaginary one real in another.", "The spectrum is that of this magnetic state, and weak moments that the real metal lacks could hide an instability.", "The dispersion's lines are in the reciprocal axes of the conventional cell, and run from Γ up to the wave that doubles the primitive cell. A point with * is interpolated, which is least sure for the lowest branches, and can make a real mode imaginary. Only the lowest and the highest modes are listed, and … stands for the rest.", "A negative frequency is an imaginary one.", "Wavevectors q are in the reciprocal axes of the conventional cell. After ≡ comes the shortest equivalent one.", "The values leave out spin–orbit coupling.", "The remaining notes are on the crystal's structure and ground state.", "Without a U, r²SCAN can turn an insulating oxide or halide with moments into a metal.", "r²SCAN can give a metal moments that are too large, or that the real one lacks, and can choose the wrong order."], "caution": "Some of these results are doubtful; see the notes after them.", "values": {"has_imaginary_modes": true, "most_imaginary_frequency_cm-1": -34, "most_imaginary_at": "Γ", "highest_frequency_cm-1": 712, "optical_frequencies_at_gamma_cm-1": [-34, -15, 34, 35, 38, 42, 45, 47, 53, 57, 60, 62, 66, 69, 69, 70, 72, 73, 77, 78, 79, 85, 90, 92, 92, 93, 97, 97, 98, 98, 99, 103, 106, 106, 106, 107, 108, 109, 110, 112, 112, 112, 114, 116, 121, 121, 123, 123, 127, 127, 129, 132, 133, 135, 138, 140, 142, 150, 150, 154, 162, 164, 169, 172, 176, 177, 182, 185, 191, 191, 204, 208, 210, 221, 222, 236, 251, 255, 264, 265, 266, 268, 276, 285, 289, 291, 295, 297, 303, 311, 313, 321, 321, 322, 324, 330, 331, 333, 334, 357, 358, 359, 359, 424, 424, 426, 426, 427, 428, 429, 432, 432, 434, 450, 452, 453, 456, 456, 458, 475, 479, 480, 481, 484, 487, 490, 492, 528, 530, 531, 533, 534, 535, 548, 549, 554, 558, 559, 563, 565, 568, 570, 574, 577, 580, 580, 583, 583, 584, 588, 594, 609, 627, 634, 643, 679, 681, 711, 712], "frequencies_at_zone_boundary_cm-1": {"q = (1, 0, 0) ≡ (0, 1, 0)": [-29, -21, 40, 41, 45, 49, 49, 53, 54, 55, 57, 62, 62, 66, 67, 71, 71, 72, 72, 77, 79, 82, 85, 86, 89, 89, 91, 93, 93, 94, 97, 97, 98, 98, 101, 102, 104, 104, 105, 108, 109, 110, 111, 114, 114, 114, 115, 115, 117, 118, 120, 121, 121, 121, 126, 129, 131, 136, 136, 142, 142, 154, 156, 164, 165, 169, 177, 177, 177, 179, 190, 194, 198, 210, 212, 213, 214, 219, 232, 245, 256, 261, 262, 263, 264, 282, 282, 286, 296, 301, 302, 308, 309, 312, 313, 315, 323, 324, 325, 328, 339, 339, 350, 352, 364, 366, 425, 425, 425, 426, 426, 428, 429, 432, 433, 435, 449, 455, 457, 457, 459, 460, 473, 475, 478, 479, 487, 489, 495, 496, 526, 527, 534, 535, 535, 536, 554, 556, 558, 558, 560, 562, 564, 565, 566, 567, 572, 576, 583, 583, 591, 594, 598, 606, 612, 625, 630, 638, 679, 681, 711, 712], "q = (0, 0, 1/2)": [-26, -26, 17, 17, 20, 20, 31, 31, 50, 50, 51, 51, 54, 54, 62, 62, 70, 70, 74, 74, 75, 75, 78, 78, 90, 90, 91, 91, 93, 93, 98, 98, 102, 102, 104, 104, 106, 106, 106, 106, 110, 110, 112, 112, 113, 113, 115, 115, 122, 122, 129, 129, 130, 130, 132, 132, 139, 139, 143, 143, 145, 145, 154, 154, 168, 168, 174, 174, 181, 181, 188, 188, 199, 199, 208, 208, 220, 220, 245, 245, 257, 257, 264, 264, 278, 278, 281, 281, 296, 296, 299, 299, 313, 313, 320, 320, 323, 323, 331, 331, 334, 334, 357, 357, 359, 359, 425, 425, 425, 425, 427, 427, 432, 432, 432, 432, 452, 452, 454, 454, 456, 456, 477, 477, 480, 480, 486, 486, 492, 492, 529, 529, 533, 533, 534, 534, 548, 548, 555, 555, 562, 562, 566, 566, 572, 572, 579, 579, 583, 583, 583, 583, 590, 590, 618, 618, 640, 640, 680, 680, 711, 711], "q = (1, 0, 1/2) ≡ (0, 1, 1/2)": [-25, -25, 41, 41, 51, 51, 51, 51, 55, 55, 57, 57, 59, 59, 67, 67, 72, 72, 80, 80, 81, 81, 85, 85, 87, 87, 92, 92, 94, 94, 97, 97, 98, 98, 102, 102, 105, 105, 107, 107, 109, 109, 114, 114, 114, 114, 115, 115, 118, 118, 119, 119, 121, 121, 128, 128, 135, 135, 138, 138, 147, 147, 158, 158, 168, 168, 177, 177, 178, 178, 191, 191, 204, 204, 213, 213, 213, 213, 244, 244, 252, 252, 262, 262, 278, 278, 282, 282, 302, 302, 303, 303, 311, 311, 314, 314, 322, 322, 327, 327, 339, 339, 351, 351, 365, 365, 425, 425, 425, 425, 427, 427, 432, 432, 433, 433, 453, 453, 456, 456, 460, 460, 475, 475, 477, 477, 488, 488, 496, 496, 526, 526, 534, 534, 536, 536, 555, 555, 557, 557, 562, 562, 565, 565, 566, 566, 574, 574, 583, 583, 592, 592, 602, 602, 618, 618, 636, 636, 680, 680, 712, 712], "q = (1/2, 1/2, 0)": [48, 48, 52, 52, 54, 54, 61, 61, 64, 64, 71, 71, 73, 73, 75, 75, 79, 79, 80, 80, 82, 82, 86, 86, 89, 89, 91, 91, 94, 94, 95, 95, 99, 99, 103, 103, 103, 103, 106, 106, 108, 108, 113, 113, 118, 118, 120, 120, 124, 124, 132, 132, 133, 133, 139, 139, 143, 143, 146, 146, 149, 149, 154, 154, 161, 161, 181, 181, 184, 184, 188, 188, 190, 190, 196, 196, 237, 237, 246, 246, 261, 261, 267, 267, 274, 274, 296, 296, 302, 302, 313, 313, 319, 319, 327, 327, 331, 331, 341, 341, 346, 346, 347, 347, 353, 353, 425, 425, 425, 425, 431, 431, 435, 435, 441, 441, 453, 453, 454, 454, 462, 462, 476, 476, 480, 480, 484, 484, 491, 491, 530, 530, 531, 531, 535, 535, 551, 551, 553, 553, 562, 562, 567, 567, 570, 570, 573, 573, 583, 583, 589, 589, 594, 594, 608, 608, 622, 622, 696, 696, 697, 697], "q = (1/2, 1/2, 1/2)": [49, 49, 51, 51, 56, 56, 61, 61, 64, 64, 71, 71, 72, 72, 75, 75, 78, 78, 81, 81, 82, 82, 86, 86, 88, 88, 91, 91, 94, 94, 95, 95, 98, 98, 103, 103, 103, 103, 106, 106, 109, 109, 115, 115, 117, 117, 122, 122, 123, 123, 129, 129, 133, 133, 140, 140, 143, 143, 144, 144, 150, 150, 152, 152, 166, 166, 180, 180, 183, 183, 188, 188, 190, 190, 196, 196, 240, 240, 242, 242, 259, 259, 271, 271, 271, 271, 296, 296, 302, 302, 312, 312, 319, 319, 326, 326, 331, 331, 341, 341, 346, 346, 347, 347, 353, 353, 425, 425, 425, 425, 431, 431, 435, 435, 441, 441, 452, 452, 454, 454, 462, 462, 475, 475, 482, 482, 483, 483, 491, 491, 530, 530, 531, 531, 535, 535, 551, 551, 552, 552, 562, 562, 566, 566, 570, 570, 574, 574, 582, 582, 589, 589, 595, 595, 608, 608, 622, 622, 696, 696, 697, 697]}, "dispersion_cm-1": {"(ζ, 0, 0)": {"ζ = 0": [-34, -15, 0, 0, 0, 34, 35, 38, 42, 45, 47, 53, 57, 60, 62, 66, 69, "…", 643, 679, 681, 711, 712], "ζ = 1/2*": [47, 50, 50, 50, 55, 55, 58, 60, 61, 66, 68, 72, 74, 76, 76, 76, "…", 619, 696, 696, 696, 697], "ζ = 1": [-29, -21, 40, 41, 45, 49, 49, 53, 54, 55, 57, 62, 62, 66, 67, 71, "…", 638, 679, 681, 711, 712]}, "(0, ζ, 0)": {"ζ = 0": [-34, -15, 0, 0, 0, 34, 35, 38, 42, 45, 47, 53, 57, 60, 62, 66, 69, "…", 643, 679, 681, 711, 712], "ζ = 1/2*": [-32, -18, 30, 31, 36, 36, 42, 45, 50, 52, 53, 59, 60, 63, 65, "…", 641, 680, 681, 711, 712], "ζ = 1": [-29, -21, 40, 41, 45, 49, 49, 53, 54, 55, 57, 62, 62, 66, 67, 71, "…", 638, 679, 681, 711, 712]}, "(0, 0, ζ)": {"ζ = 0": [-34, -15, 0, 0, 0, 34, 35, 38, 42, 45, 47, 53, 57, 60, 62, 66, 69, "…", 643, 679, 681, 711, 712], "ζ = 1/4*": [-32, -19, 8, 10, 15, 26, 31, 41, 43, 48, 48, 52, 58, 59, 59, "…", 642, 680, 681, 711, 712], "ζ = 1/2": [-26, -26, 17, 17, 20, 20, 31, 31, 50, 50, 51, 51, 54, 54, 62, 62, 70, 70, 74, 74, 75, 75, 78, 78, 90, 90, 91, 91, 93, 93, "…", 590, 590, 618, 618, 640, 640, 680, 680, 711, 711]}}, "density_of_states": {"bin_width_cm-1": 40, "percent_of_modes": [1, 11, 17, 9, 7, 2, 5, 5, 7, 0, 6, 6, 3, 6, 8, 3, 0, 2], "percent_imaginary": 0.2}, "mean_frequency_cm-1": null, "zero_point_energy_meV_per_atom": null, "vibrational_entropy_J_per_K_mol_atoms": null, "isochoric_heat_capacity_J_per_K_mol_atoms": null}, "structure": {"cell": {"a": 5.773, "b": 13.265, "c": 21.007}, "sites": [["Ba", "8f", 0, 0.0902, 0.3235], ["Ba", "8f", 0, 0.1139, 0.8319], ["Ba", "8f", 0, 0.1425, 0.5219], ["Ir", "4a", 0, 0, 0], ["Ir", "8f", 0, 0.1265, 0.0946], ["Ir", "8f", 0, 0.2483, 0.1857], ["O", "8e", 0.25, 0.2467, 0.25], ["O", "8f", 0, 0.0894, 0.1897], ["O", "8f", 0, 0.1043, 0.6891], ["O", "8f", 0, 0.1549, 0.0002], ["O", "16g", 0.2297, 0.2393, 0.1142], ["O", "16g", 0.2323, 0.0171, 0.0725]], "relaxed_in": "r²SCAN", "starting_structure": "a guess, made by putting other elements into another crystal's structure, and relaxing or resizing it with learned potentials"}, "ground_state": {"method": "r²SCAN", "program": "our DFT code", "energy_above_hull_meV_per_atom": 0, "magnetic_order": "ferromagnetic", "kind_of_order_is_decided_in_this_method": false}, "notes_on_the_results": {"notes": ["There are imaginary modes at 4 of the 6 wavevectors that were calculated. The lowest calculated mode is 34i cm⁻¹ at Γ. It has 84% of its kinetic energy on O and 14% on Ir. O moves furthest. So in r²SCAN the crystal would distort at 0 K, but that functional can invent such a mode in a magnetic metal. In our test it gave a stable ferromagnet (hcp Co) a mode of about 250i cm⁻¹ in two codes, where PBEsol has a real one at 266 cm⁻¹.", "The sums over the modes don't count as values, since they need every mode to be real. With every imaginary mode, which is 0.2% of all, taken as a real one of the same size, the sums over the zone give a mean frequency of 291 cm⁻¹, a zero-point energy of 54.0 meV per atom, and at 298 K an entropy of 26.3 and a heat capacity of 20.4 J/(K·mol of atoms). The lowest gap in the spectrum runs from 366 to 424 cm⁻¹.", "It's calculated as a metal, without LO–TO splitting, so if the real crystal has a gap, the top of each band of modes may be too low.", "The forces are those of its calculated ferromagnetic order at 0 K.", "The remaining notes are on the crystal's structure and ground state.", "The crystal's relaxation began in space group Cmc2_1 with 54 atoms in the primitive cell, and ended within 0.03 Å of the higher symmetry of space group Cmce.", "The magnetic order is undecided, since the lowest states are too close to rank with confidence.", "The ground state's Fermi level lies about 0.5 eV below a gap of about 0.3 eV, with 6 holes between them for every 54 atoms.", "Spin–orbit coupling takes the ground state's density of states at the Fermi level from 0.27 to 0.38 per eV per atom."]}, "run_times": {"this_property": ["Our DFT code, r²SCAN single point, 106 runs (54 atoms, spin-polarised): from 1.9 min (96 k-points) to 23 min (128 k-points) on 16 vCPUs, summing to 12 h.", "Our DFT code, r²SCAN single point, 235 runs (108 atoms, spin-polarised): from 3.8 min (48 k-points) to 25 min (64 k-points) on 32 vCPUs, summing to 37 h.", "phonopy, phonon spectrum and thermal properties from given force constants (54 atoms): 6 s on 4 vCPUs (AMD EPYC).", "phonopy, phonon density of states from given force constants (54 atoms): 3 s on 4 vCPUs (AMD EPYC).", "phonopy, phonon dispersion from given force constants (54 atoms): 2 s on 4 vCPUs (AMD EPYC).", "Together these used 1376 vCPU-hours."]}}